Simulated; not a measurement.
{"material": "P2₁/m Ir₄Si₅(100) on P6₃/mmc MoTe₂(0001)", "family": "metals on semiconductors and insulators", "design": {"substrate": "MoTe2", "film": "Ir4Si5", "fit": 1}, "method": "One abrupt interface between two stoichiometric slabs in vacuum, at 0 K, with the film strained to the substrate. Indices are on the axes of each space group's standard setting. Each crystal was relaxed beforehand in r²SCAN+rVV10 in VASP. The learned potential PET-MAD ranked its faces and endings, and with D3 chose the arrangement, and but for magnetic metals and some other magnets set the film's thinning and inner displacements and each slab's far face, which DFT holds as they are. r²SCAN+rVV10 in our DFT code (PAW, 480 eV, dipole correction) relaxed up to 6 Å on each side of the interface, and the same atoms of each slab alone, for up to three pairs of endings. The values are those of the pair with the highest work of separation less the cost of its two cuts, which is the potential's less what the bare slabs gain in DFT. Band edges are those of the unstrained bulk crystals in HSE06, plus any spin–orbit shift from r²SCAN in VASP, lined up by the atoms' potentials in each slab's middle, and followed to the interface along any field there.", "check_against_measurements": {"summary": "The barriers were compared with published measurements on 249 pairs, whatever face was measured and with a pair's two barriers related by its measured gap, and were 0.45 eV off for electrons and 0.53 for holes (root mean square), with the largest misses on wide gaps. Their differences between two substrates under one metal beat predicting none, though for electrons only narrowly without the gaps of over 5 eV, but those between two metals on one substrate didn't: they were 0.44 eV off against 0.38, though 70% of those measured at 0.2 eV or more had the right sign. The works were compared with those of 62 pairs, mostly from liquid drops on ceramics or glass and then raised by 28% (the median by which the solid metals' calculated surface energies exceed their liquids' measured surface tensions), and were 0.76 J/m² too high on average, most of all on nitrides, SiC and diamond, and their differences were worse than predicting none (1.04 against 0.54 J/m²). The dipole is unchecked. Where two metals' barriers were calculated to differ by 0.65 eV or more, the measured difference was typically a third of that, so a ranking of metals is the calculation's, and may not hold in real contacts. The 25 electron barriers that were calculated at 0.6 eV or less, with 1.5 eV or more for holes, were 0.5 eV too low on average. About a fifth of the library was added after this comparison: most of its magnets, ordered alloys and semimetals, every crystal of over 24 atoms, and those with Pr, Nd or a noble gas. Eleven electron barriers with those metals, seven of them Cr's, were then 0.77 eV off, or 0.43 without Cr on BN, which was 2.2 eV too low. Three more were stopped unfinished.", "properties": {"electron barrier": {"bar": "missed, with an error in a change of substrate of 0.63 eV, against a bar of 0.40 and 1.31 for predicting no change", "least_change_taken_as_resolved": "0.65 eV"}, "hole barrier": {"bar": "missed, with an error in a change of substrate of 0.80 eV, against a bar of 0.40 and 1.71 for predicting no change", "least_change_taken_as_resolved": "0.8 eV"}}, "failed": {"a barrier's change between two metals on one substrate": "an error of 0.44 eV, against a bar of 0.40 and 0.38 for predicting no change", "work of separation": "an error in a change of 1.04 J/m², against a bar of 0.45 and 0.54 for predicting no change"}}, "known_limit": "Against measurements of liquid metals on crystals with a gap, this method's works of separation did worse than predicting no change. They are those of ideal, clean faces, and can be many times the measured ones, above all on diamond, SiC and nitrides.", "warnings": ["Nothing tests how far the two crystals would react in time, or whether this interface could be grown. Other faces, endings or oxygen contents can give very different values."], "substrate": {"formula": "MoTe2", "space_group": "P6_3/mmc", "lattice_lengths_A": [3.546, 3.546, 14.239], "face": "(0001)", "cells_in_the_ending": 1, "outer_planes_before_relaxing": "Te, Mo at 1.8 Å", "on_the_relaxed_bare_face": "each element's outermost atom lies at a depth of 0.0 Å for Te and 1.8 Å for Mo", "hse06_gap_eV": 1.21, "r2scan_rvv10_gap_without_spin_orbit_coupling_eV": 0.9, "spin_orbit_coupling_included": true, "bare_ionisation_energy_eV": 5.14, "bare_electron_affinity_eV": 3.93}, "film": {"formula": "Ir4Si5", "space_group": "P2_1/m", "lattice_lengths_A": [5.893, 3.611, 12.346], "face": "(100)", "cells_in_the_ending": 1, "outer_planes_before_relaxing": "Si, IrSi at 0.8 Å, Ir at 1.4 Å, Ir₂ at 1.9 Å", "on_the_relaxed_bare_face": "each element's outermost atom lies at a depth of 0.0 Å for Si and 0.5 Å for Ir", "note": "The lattice lengths are the unstrained crystal's, and the bare levels the strained film's.", "bare_work_function_eV": 4.76}, "fit": "1 cell of Ir₄Si₅(100) on 4 of MoTe₂(0001), with [010] along [11-20], in 43.6 Å² and 84 atoms; the film is strained by −0.5% and −1.8% in the plane and +1.3% along its normal", "values": {"electron_barrier_eV": 0.31, "hole_barrier_eV": 0.9, "work_of_separation_J_per_m2": 0.88, "shortest_distance_across_A": 2.59, "interface_dipole_eV": 0.52}, "standard_errors": {}, "definitions": {"electron_barrier_eV": "The substrate's conduction edge less the Fermi level.", "hole_barrier_eV": "The Fermi level less the substrate's valence edge.", "work_of_separation_J_per_m2": "The energy to part the interface into two relaxed slabs, with the film still strained.", "shortest_distance_across_A": "The shortest distance between an atom of the substrate and one of the film.", "interface_dipole_eV": "How far joining raises the film's levels against the substrate's, from where a common vacuum level puts them."}, "search": ["the learned potential PET-MAD, with D3's dispersion, relaxed 32 placings, and has a work of separation of 0.94 J/m² for this one", "MoTe₂ ends, before relaxing and in one cell of its face, in Te, Mo at 1.8 Å", "Ir₄Si₅ ends, before relaxing and in one cell of its face, in Si, IrSi at 0.8 Å, Ir at 1.4 Å, Ir₂ at 1.9 Å"], "other_endings": [], "bonding": "shortest distance across 2.59 Å (Si–Te, the film's atom first); contacts within 1.17 times their covalent radii and 0.7 Å of both atoms' shortest: Si–Te 4.6 per nm² at 2.59–2.71 Å, Ir–Te 2.3 per nm² at 2.70 Å", "structure": {"cell_A": [[3.546, 0.0, 0.0], [0.0, 12.283, 0.0], [0.0, 0.0, 51.84]], "symbols": "Te Mo Te Te Mo Te Te Mo Te Te Mo Te Te Mo Te Te Mo Te Te Mo Te Te Mo Te Te Mo Te Te Mo Te Te Mo Te Te Mo Te Te Mo Te Te Mo Te Te Mo Te Te Mo Te Si Ir Si Ir Ir Ir Si Si Si Si Si Si Ir Ir Ir Si Ir Si Si Ir Si Ir Ir Ir Si Si Si Si Si Si Ir Ir Ir Si Ir Si", "substrate_atoms": 48, "positions_from_the_learned_potential_A": [[1.77, 1.02, 6.73], [3.54, 2.05, 8.52], [1.77, 1.02, 10.31], [0.0, 2.05, 13.79], [1.77, 1.02, 15.59], [0.0, 2.05, 17.38], [1.77, 1.02, 20.91], [0.0, 2.05, 22.71], [1.77, 1.02, 24.5], [3.53, 2.08, 28.0], [1.75, 1.11, 29.81], [3.53, 2.04, 31.69], [3.54, 4.09, 6.73], [1.77, 5.12, 8.52], [3.54, 4.09, 10.31], [1.77, 5.12, 13.79], [3.55, 4.09, 15.59], [1.77, 5.12, 17.38], [3.55, 4.09, 20.91], [1.77, 5.12, 22.71], [3.55, 4.09, 24.5], [1.76, 5.09, 28.06], [3.53, 4.04, 29.85], [1.76, 5.11, 31.56], [1.77, 7.17, 6.73], [3.54, 8.19, 8.52], [1.77, 7.16, 10.31], [0.0, 8.19, 13.79], [1.77, 7.17, 15.59], [0.0, 8.19, 17.38], [1.77, 7.17, 20.91], [0.0, 8.19, 22.71], [1.77, 7.17, 24.5], [3.53, 8.13, 27.95], [1.76, 7.19, 29.82], [3.53, 8.21, 31.58], [3.54, 10.24, 6.73], [1.77, 11.26, 8.52], [3.54, 10.24, 10.31], [1.77, 11.26, 13.79], [3.55, 10.24, 15.59], [1.77, 11.26, 17.38], [3.55, 10.24, 20.91], [1.77, 11.26, 22.71], [3.55, 10.24, 24.5], [1.77, 11.29, 27.95], [3.54, 10.16, 29.7], [1.76, 11.24, 31.38], [3.52, 3.39, 45.11], [1.75, 4.97, 44.64], [3.52, 8.86, 44.51], [1.75, 2.14, 43.79], [1.75, 10.43, 43.57], [1.75, 7.62, 43.66], [3.52, 5.92, 43.31], [1.75, 4.08, 42.53], [1.75, 0.26, 42.38], [3.53, 2.18, 42.19], [3.52, 10.78, 42.16], [1.75, 8.9, 41.6], [3.52, 7.19, 41.25], [3.52, 4.39, 41.13], [3.52, 0.32, 40.62], [1.75, 6.08, 40.07], [3.52, 9.75, 40.08], [3.52, 2.51, 39.62], [1.75, 11.27, 39.31], [1.75, 4.03, 38.78], [3.53, 7.69, 38.84], [1.75, 1.18, 38.27], [1.75, 9.38, 37.79], [1.75, 6.6, 37.66], [3.52, 4.86, 37.27], [1.75, 2.98, 36.7], [1.75, 11.58, 36.76], [3.52, 1.23, 36.51], [3.52, 9.66, 36.38], [1.75, 7.84, 35.57], [3.52, 6.15, 35.25], [3.52, 3.35, 35.3], [3.52, 11.61, 35.15], [1.75, 4.94, 34.31], [3.52, 8.85, 34.18], [1.75, 10.47, 33.87]], "relaxed_positions_A": [[1.77, 1.02, 6.73], [3.54, 2.05, 8.52], [1.77, 1.02, 10.31], [0.0, 2.05, 13.79], [1.77, 1.02, 15.59], [0.0, 2.05, 17.38], [1.77, 1.02, 20.91], [0.0, 2.05, 22.71], [1.77, 1.02, 24.5], [3.53, 2.06, 27.99], [1.76, 1.1, 29.8], [3.53, 2.01, 31.69], [3.54, 4.09, 6.73], [1.77, 5.12, 8.52], [3.54, 4.09, 10.31], [1.77, 5.12, 13.79], [3.55, 4.09, 15.59], [1.77, 5.12, 17.38], [3.55, 4.09, 20.91], [1.77, 5.12, 22.71], [3.55, 4.09, 24.5], [1.76, 5.07, 28.06], [3.53, 4.02, 29.86], [1.76, 5.11, 31.59], [1.77, 7.17, 6.73], [3.54, 8.19, 8.52], [1.77, 7.16, 10.31], [0.0, 8.19, 13.79], [1.77, 7.17, 15.59], [0.0, 8.19, 17.38], [1.77, 7.17, 20.91], [0.0, 8.19, 22.71], [1.77, 7.17, 24.5], [3.53, 8.1, 27.92], [1.76, 7.18, 29.79], [3.53, 8.19, 31.58], [3.54, 10.24, 6.73], [1.77, 11.26, 8.52], [3.54, 10.24, 10.31], [1.77, 11.26, 13.79], [3.55, 10.24, 15.59], [1.77, 11.26, 17.38], [3.55, 10.24, 20.91], [1.77, 11.26, 22.71], [3.55, 10.24, 24.5], [1.76, 11.29, 27.95], [3.53, 10.13, 29.68], [1.76, 11.2, 31.37], [3.52, 3.4, 45.14], [1.75, 4.98, 44.66], [3.52, 8.88, 44.53], [1.75, 2.16, 43.81], [1.75, 10.45, 43.59], [1.75, 7.64, 43.68], [3.52, 5.93, 43.33], [1.75, 4.1, 42.56], [1.75, 0.28, 42.41], [3.53, 2.2, 42.21], [3.52, 10.8, 42.19], [1.75, 8.92, 41.62], [3.53, 7.21, 41.28], [3.52, 4.41, 41.16], [3.52, 0.34, 40.65], [1.75, 6.09, 40.1], [3.53, 9.77, 40.11], [3.52, 2.52, 39.64], [1.75, 11.27, 39.33], [1.75, 4.04, 38.8], [3.53, 7.7, 38.85], [1.75, 1.18, 38.3], [1.75, 9.4, 37.78], [1.75, 6.61, 37.69], [3.52, 4.89, 37.29], [1.75, 2.99, 36.71], [1.75, 11.59, 36.78], [3.52, 1.23, 36.58], [3.52, 9.69, 36.37], [1.75, 7.85, 35.6], [3.53, 6.13, 35.25], [3.52, 3.34, 35.32], [3.52, 11.66, 35.15], [1.75, 4.94, 34.3], [3.53, 8.84, 34.21], [1.75, 10.48, 33.86]], "largest_force_eV_per_A": 0.015}, "run_times": ["structure search with the learned potential PET-MAD and D3 (84 atoms): 110 s on 16 vCPUs (AMD EPYC).", "r²SCAN+rVV10 potentials and edges of a bulk crystal in our DFT code (6 atoms): 4 s on 16 vCPUs (AMD EPYC).", "HSE06 band edges of a bulk crystal in our DFT code (6 atoms): 31 s on 16 vCPUs (Intel Xeon).", "r²SCAN+rVV10 relaxation of a slab in our DFT code, 3 runs (36 to 84 atoms): 73 to 497 s each on 16 vCPUs (Intel Xeon).", "r²SCAN+rVV10 single point of a slab in our DFT code, 3 runs (36 to 84 atoms): 49 to 520 s each on 16 vCPUs (AMD EPYC, Intel Xeon)."]}